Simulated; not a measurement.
{"series": "Adsorption of EtOH on AlN(0001)", "what_changes": "how the surface is ended", "about": "These values are gathered from the members' own records, and the series may have further members that aren't given here. A pair of members is compared in the methods that have both. The methods disagree on it if two put it in opposite orders, each by more than any stated margin, and it's otherwise too close to tell if one is within that margin. Signs are counted likewise. A percentage is null where the mean size is within the margin. Agreement between methods doesn't show that they're right.", "quantities": [{"quantity": "adsorption energy, in eV", "methods_and_checks": ["Plane-wave PAW DFT, with one adsorbate in a periodic slab's cell. A learned potential proposed the poses, r²SCAN+rVV10 relaxed the best, and the other functionals took its lowest structure, which they relaxed again on metals and left as it was elsewhere, so another form may be lower in them. Each value is for the lowest structure found in which the adsorbate stays whole, counted from the clean slab and the free adsorbate, and is negative for binding. A member that reacted in every start, or in effect in its lowest structure, is missing. Reactions weren't searched for and no barrier was calculated, so a member with no remark on a lower product may be only metastable too. Members can also differ in their cell, as each one's coverage shows, and unlike surfaces in their slab's thickness and in how fully they're ended."], "members": [{"member": "AlN(0001), with three F for every four top Al atoms", "note": "1.0 per nm²; O bonded to the surface's Al at 1.84 Å, hydrogen-bonded, with 3 Al–F bonds of the slab opened; its class is unchecked against measurements", "r²SCAN+rVV10": -2.62, "rev-vdW-DF2": -2.32, "RPBE-D3": -2.29, "HSE06-D3": -2.59, "ωB97M-V": -2.52}, {"member": "AlN(0001), with NH₂ on three in four of the top Al atoms and NH₃ on the rest", "note": "1.0 per nm²; hydrogen-bonded; its class is unchecked against measurements", "r²SCAN+rVV10": -0.48, "rev-vdW-DF2": -0.42, "RPBE-D3": -0.46, "HSE06-D3": -0.46, "ωB97M-V": -0.46}, {"member": "AlN(0001), with OH on three in four of the top Al atoms and H₂O on the rest", "note": "1.0 per nm²; hydrogen-bonded; counted from a metastable form of the clean slab; its class is unchecked against measurements", "r²SCAN+rVV10": -0.82, "rev-vdW-DF2": -0.77, "RPBE-D3": -0.63, "HSE06-D3": -0.8, "ωB97M-V": -0.72}], "agreement": {"margin": 0.05, "all methods": {"on_each_member's_sign": {"agree": 3, "disagree": 0}, "on_each_pair's_order": {"agree": 3, "disagree": 0}}, "rev-vdW-DF2 against r²SCAN+rVV10": {"on_each_member's_sign": {"agree": 3, "disagree": 0}, "on_each_pair's_order": {"agree": 3, "disagree": 0}, "mean_difference": 0.137, "mean_absolute_difference_as_percent_of_the_mean_size": 10.5, "mean_absolute_difference_in_changes_between_members_as_percent_of_their_mean_size": 11.7}, "RPBE-D3 against r²SCAN+rVV10": {"on_each_member's_sign": {"agree": 3, "disagree": 0}, "on_each_pair's_order": {"agree": 3, "disagree": 0}, "mean_difference": 0.18, "mean_absolute_difference_as_percent_of_the_mean_size": 13.8, "mean_absolute_difference_in_changes_between_members_as_percent_of_their_mean_size": 14.5}, "HSE06-D3 against r²SCAN+rVV10": {"on_each_member's_sign": {"agree": 3, "disagree": 0}, "on_each_pair's_order": {"agree": 3, "disagree": 0}, "mean_difference": 0.0233, "mean_absolute_difference_as_percent_of_the_mean_size": 1.8, "mean_absolute_difference_in_changes_between_members_as_percent_of_their_mean_size": 0.5}, "ωB97M-V against r²SCAN+rVV10": {"on_each_member's_sign": {"agree": 3, "disagree": 0}, "on_each_pair's_order": {"agree": 3, "disagree": 0}, "mean_difference": 0.0733, "mean_absolute_difference_as_percent_of_the_mean_size": 5.6, "mean_absolute_difference_in_changes_between_members_as_percent_of_their_mean_size": 3.7}}}]}